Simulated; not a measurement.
{"material": "F-43m AlAs(110) on F-43m AgI(110)", "family": "junctions of semiconductors and insulators", "design": {"substrate": "AgI", "film": "AlAs", "fit": 1}, "method": "One abrupt interface between two stoichiometric slabs in vacuum, at 0 K, with the film strained to the substrate. Indices are on the axes of each space group's standard setting. Each crystal was relaxed beforehand in r²SCAN+rVV10 in VASP. The learned potential PET-MAD ranked its faces and endings, and with D3 chose the arrangement, and but for magnetic metals and some other magnets set the film's thinning and inner displacements and each slab's far face, which DFT holds as they are. r²SCAN+rVV10 in our DFT code (PAW, 480 eV, dipole correction) relaxed up to 6 Å on each side of the interface, and the same atoms of each slab alone, for up to three pairs of endings. The values are those of the pair with the highest work of separation less the cost of its two cuts, which is the potential's less what the bare slabs gain in DFT. Band edges are those of the unstrained bulk crystals in HSE06, plus any spin–orbit shift from r²SCAN in VASP, lined up by the atoms' potentials in each slab's middle, and followed to the interface along any field there.", "check_against_measurements": {"summary": "The valence offsets were compared with published measurements on 103 pairs, whatever face was measured, and the conduction offsets on 40, many of them derived from measured gaps. They were 0.91 and 0.93 eV off (root mean square). Half of the valence offsets were within 0.38 eV, but 19 missed by over 1 eV, and the worst by 3.9 eV. Sorted afterwards, those with a face that is said to be made neutral by a partly filled plane, or with a warning of a field, did no better than predicting no change, and those with a gap of over 6 eV were about 1.2 eV off. The work and the dipole are unchecked. About a fifth of the library was added after this comparison: most of its magnets, ordered alloys and semimetals, every crystal of over 24 atoms, and those with Pr, Nd or a noble gas.", "properties": {"valence offset": {"bar": "missed, with a mean error in a change of 0.92 eV, against a bar of 0.35 and 1.76 for predicting no change", "least_change_taken_as_resolved": "0.95 eV"}, "conduction offset": {"bar": "missed, with a mean error in a change of 0.70 eV, against a bar of 0.35 and 1.42 for predicting no change", "least_change_taken_as_resolved": "0.95 eV"}}}, "known_limit": "Our DFT code often warns that a k-mesh, which is shifted off Γ, lacks the crystal's symmetry. For 107 bulk crystals with that warning, the HSE06 gaps were within 0.1 eV of VASP's. Its effect on the slabs is untested.", "warnings": ["Nothing tests how far the two crystals would react in time, or whether this interface could be grown. Other faces, endings or oxygen contents can give very different values."], "caution": "Some of these results are doubtful; see the notes after them.", "substrate": {"formula": "AgI", "space_group": "F-43m", "lattice_lengths_A": [6.512, 6.512, 6.512], "face": "(110)", "cells_in_the_ending": 1, "outer_planes_before_relaxing": "AgI, AgI at 2.3 Å", "on_the_relaxed_bare_face": "each element's outermost atom lies at a depth of 0.0 Å for I and 1.3 Å for Ag", "hse06_gap_eV": 2.28, "r2scan_rvv10_gap_without_spin_orbit_coupling_eV": 1.75, "spin_orbit_coupling_included": true, "bare_ionisation_energy_eV": 6.18, "bare_electron_affinity_eV": 3.9}, "film": {"formula": "AlAs", "space_group": "F-43m", "lattice_lengths_A": [5.667, 5.667, 5.667], "face": "(110)", "cells_in_the_ending": 1, "outer_planes_before_relaxing": "AlAs, AlAs at 2.0 Å", "on_the_relaxed_bare_face": "each element's outermost atom lies at a depth of 0.0 Å for As and 0.7 Å for Al", "note": "The lattice lengths are the unstrained crystal's, and the bare levels the strained film's.", "hse06_gap_eV": 1.98, "r2scan_rvv10_gap_without_spin_orbit_coupling_eV": 1.76, "spin_orbit_coupling_included": true, "bare_ionisation_energy_eV": 5.74, "bare_electron_affinity_eV": 3.76}, "fit": "4 cells of AlAs(110) on 3 of AgI(110), with [1-10] along [1-1-2], in 90.0 Å² and 120 atoms; the film is strained by −0.5% and −0.5% in the plane and +0.3% along its normal", "values": {"valence_offset_eV": 0.04, "conduction_offset_eV": -0.26, "work_of_separation_J_per_m2": 0.56, "shortest_distance_across_A": 2.49, "interface_dipole_eV": -0.4, "alignment": "between types I and II, as the two valence edges are nearly level"}, "standard_errors": {}, "definitions": {"valence_offset_eV": "The film's valence edge less the substrate's.", "conduction_offset_eV": "The film's conduction edge less the substrate's.", "work_of_separation_J_per_m2": "The energy to part the interface into two relaxed slabs, with the film still strained.", "shortest_distance_across_A": "The shortest distance between an atom of the substrate and one of the film.", "interface_dipole_eV": "How far joining raises the film's levels against the substrate's, from where a common vacuum level puts them."}, "search": ["the learned potential PET-MAD, with D3's dispersion, relaxed 32 placings, and has a work of separation of 0.46 J/m² for this one", "AgI ends, before relaxing and in one cell of its face, in AgI, AgI at 2.3 Å", "AlAs ends, before relaxing and in one cell of its face, in AlAs, AlAs at 2.0 Å"], "other_endings": [], "bonding": "shortest distance across 2.49 Å (As–Ag, the film's atom first); contacts within 1.17 times their covalent radii and 0.7 Å of both atoms' shortest: As–Ag 4.4 per nm² at 2.49–2.55 Å, Al–I 3.3 per nm² at 2.60–2.68 Å", "structure": {"cell_A": [[4.605, 6.512, 0.0], [-9.21, 6.512, 0.0], [0.0, 0.0, 48.0]], "symbols": "Ag I Ag I Ag I Ag I Ag I Ag I Ag I Ag I Ag I Ag I Ag I Ag I Ag I Ag I Ag I Ag I Ag I Ag I Ag I Ag I Ag I Ag I Ag I Ag I Al As Al As Al As Al As Al As Al As Al As Al As Al As Al As Al As Al As Al As Al As Al As Al As Al As Al As Al As Al As Al As Al As Al As Al As Al As Al As Al As Al As Al As Al As Al As Al As Al As Al As Al As Al As", "substrate_atoms": 48, "positions_from_the_learned_potential_A": [[-2.74, 9.07, 8.09], [-5.0, 8.23, 6.76], [-4.33, 6.71, 8.99], [-6.73, 5.03, 9.27], [-2.3, 9.77, 11.47], [-4.6, 8.14, 11.47], [-4.6, 6.51, 13.77], [-2.3, 11.4, 13.77], [-2.3, 9.77, 16.07], [-4.6, 8.14, 16.07], [-4.6, 6.51, 18.37], [-2.3, 11.4, 18.37], [-2.43, 10.19, 21.17], [-3.94, 7.82, 20.69], [-5.65, 6.99, 22.96], [-3.66, 12.32, 22.72], [-7.34, 9.07, 8.09], [-0.4, 1.72, 6.76], [-8.94, 6.71, 8.99], [2.48, 5.03, 9.27], [2.3, 3.26, 11.47], [0.0, 1.63, 11.47], [0.0, 0.0, 13.77], [2.3, 4.88, 13.77], [2.3, 3.26, 16.07], [0.0, 1.63, 16.07], [0.0, 0.0, 18.37], [2.3, 4.88, 18.37], [-6.36, 8.77, 19.55], [-0.05, 2.17, 20.07], [-0.94, 2.01, 22.67], [-6.42, 9.69, 22.65], [-2.74, 2.56, 8.09], [-0.4, 8.23, 6.76], [0.27, 6.71, 8.99], [-2.12, 5.03, 9.27], [-2.3, 3.26, 11.47], [-0.0, 8.14, 11.47], [0.0, 6.51, 13.77], [-2.3, 4.88, 13.77], [-2.3, 3.26, 16.07], [-0.0, 8.14, 16.07], [0.0, 6.51, 18.37], [-2.3, 4.88, 18.37], [-2.43, 3.75, 20.97], [0.09, 8.46, 20.77], [1.14, 7.09, 22.98], [-1.43, 5.51, 22.89], [-0.48, 10.04, 40.55], [-0.27, 2.57, 41.24], [-1.26, 3.27, 39.11], [1.03, 8.98, 38.99], [-0.14, 9.8, 36.98], [-0.15, 2.48, 37.03], [-1.28, 3.28, 35.0], [1.02, 8.98, 35.0], [-0.12, 9.79, 32.99], [-0.13, 2.47, 32.99], [-1.28, 3.28, 30.98], [1.02, 8.98, 30.98], [-0.18, 9.83, 29.03], [-0.12, 2.45, 28.97], [-1.31, 3.28, 26.99], [0.99, 9.01, 27.05], [-0.49, 9.92, 25.39], [-0.2, 2.45, 25.03], [4.13, 6.79, 40.55], [-4.88, 5.82, 41.24], [-5.87, 6.53, 39.11], [-3.57, 12.23, 38.99], [4.47, 6.54, 36.98], [-4.76, 5.74, 37.03], [-5.88, 6.53, 35.0], [-3.58, 12.23, 35.0], [4.48, 6.53, 32.99], [-4.73, 5.72, 32.99], [-5.88, 6.53, 30.98], [-3.58, 12.23, 30.98], [4.5, 6.51, 28.96], [-4.74, 5.76, 28.96], [-5.86, 6.56, 26.92], [-3.51, 12.15, 27.0], [4.47, 6.56, 25.15], [-4.73, 5.73, 24.92], [-2.78, 6.79, 40.55], [2.03, 5.82, 41.24], [1.04, 6.53, 39.11], [-1.27, 5.72, 38.99], [-2.44, 6.54, 36.98], [2.15, 5.74, 37.03], [1.03, 6.53, 35.0], [-1.28, 5.72, 35.0], [-2.43, 6.53, 32.99], [2.17, 5.72, 32.99], [1.03, 6.53, 30.98], [-1.28, 5.72, 30.98], [-2.43, 6.54, 28.99], [2.19, 5.72, 28.99], [1.03, 6.58, 27.03], [-1.25, 5.72, 27.01], [-2.48, 6.59, 25.12], [2.13, 5.93, 24.98], [1.82, 3.53, 40.55], [-2.57, 9.08, 41.24], [-3.56, 9.78, 39.11], [-5.88, 8.98, 38.99], [2.17, 3.29, 36.98], [-2.45, 9.0, 37.03], [-3.58, 9.79, 35.0], [-5.88, 8.98, 35.0], [2.18, 3.28, 32.99], [-2.43, 8.98, 32.99], [-3.58, 9.79, 30.98], [-5.88, 8.98, 30.98], [2.2, 3.27, 28.94], [-2.46, 8.98, 28.95], [-3.53, 9.7, 26.82], [-5.89, 9.02, 26.88], [1.97, 3.5, 25.06], [-2.54, 8.98, 24.66]], "relaxed_positions_A": [[-2.74, 9.07, 8.09], [-5.0, 8.23, 6.76], [-4.33, 6.71, 8.99], [-6.73, 5.03, 9.27], [-2.3, 9.77, 11.47], [-4.6, 8.14, 11.47], [-4.6, 6.51, 13.77], [-2.3, 11.4, 13.77], [-2.3, 9.77, 16.07], [-4.6, 8.14, 16.07], [-4.6, 6.51, 18.37], [-2.3, 11.4, 18.37], [-3.66, 9.62, 22.96], [-3.87, 8.03, 20.55], [-5.4, 7.03, 22.81], [-3.6, 12.46, 22.77], [-7.34, 9.07, 8.09], [-0.4, 1.72, 6.76], [-8.94, 6.71, 8.99], [2.48, 5.03, 9.27], [2.3, 3.26, 11.47], [0.0, 1.63, 11.47], [0.0, 0.0, 13.77], [2.3, 4.88, 13.77], [2.3, 3.26, 16.07], [0.0, 1.63, 16.07], [0.0, 0.0, 18.37], [2.3, 4.88, 18.37], [-6.44, 8.69, 19.47], [-0.08, 2.16, 20.1], [-1.08, 2.23, 22.7], [-6.54, 9.74, 22.6], [-2.74, 2.56, 8.09], [-0.4, 8.23, 6.76], [0.27, 6.71, 8.99], [-2.12, 5.03, 9.27], [-2.3, 3.26, 11.47], [0.0, 8.14, 11.47], [0.0, 6.51, 13.77], [-2.3, 4.88, 13.77], [-2.3, 3.26, 16.07], [0.0, 8.14, 16.07], [0.0, 6.51, 18.37], [-2.3, 4.88, 18.37], [-2.64, 3.89, 20.98], [0.23, 8.3, 20.79], [1.25, 7.01, 22.98], [-1.44, 5.52, 22.88], [-0.42, 10.04, 40.63], [-0.22, 2.57, 41.33], [-1.21, 3.27, 39.2], [1.08, 8.98, 39.08], [-0.08, 9.8, 37.07], [-0.1, 2.49, 37.11], [-1.22, 3.28, 35.08], [1.08, 8.98, 35.08], [-0.07, 9.79, 33.07], [-0.07, 2.47, 33.07], [-1.22, 3.28, 31.06], [1.08, 8.98, 31.06], [-0.12, 9.84, 29.1], [-0.06, 2.44, 29.07], [-1.22, 3.25, 27.08], [1.07, 9.01, 27.13], [-0.31, 9.95, 25.4], [-0.18, 2.48, 25.06], [4.18, 6.79, 40.63], [-4.82, 5.83, 41.33], [-5.81, 6.53, 39.2], [-3.52, 12.23, 39.08], [4.52, 6.55, 37.07], [-4.7, 5.74, 37.11], [-5.83, 6.53, 35.08], [-3.53, 12.24, 35.08], [4.53, 6.53, 33.07], [-4.68, 5.73, 33.07], [-5.83, 6.53, 31.06], [-3.53, 12.24, 31.06], [4.55, 6.51, 29.04], [-4.7, 5.77, 29.03], [-5.82, 6.55, 26.97], [-3.49, 12.17, 27.04], [4.54, 6.6, 25.14], [-4.72, 5.77, 24.92], [-2.73, 6.79, 40.63], [2.09, 5.83, 41.33], [1.09, 6.53, 39.2], [-1.22, 5.72, 39.08], [-2.39, 6.55, 37.07], [2.21, 5.74, 37.11], [1.08, 6.53, 35.08], [-1.23, 5.73, 35.08], [-2.37, 6.53, 33.07], [2.23, 5.73, 33.07], [1.08, 6.53, 31.06], [-1.23, 5.73, 31.06], [-2.38, 6.54, 29.07], [2.24, 5.72, 29.06], [1.1, 6.58, 27.07], [-1.18, 5.69, 27.11], [-2.42, 6.44, 25.18], [2.2, 5.93, 25.03], [1.88, 3.53, 40.63], [-2.52, 9.08, 41.33], [-3.51, 9.79, 39.2], [-5.82, 8.98, 39.08], [2.22, 3.29, 37.07], [-2.4, 9.0, 37.11], [-3.52, 9.79, 35.08], [-5.83, 8.98, 35.08], [2.23, 3.28, 33.07], [-2.38, 8.98, 33.07], [-3.52, 9.79, 31.06], [-5.83, 8.98, 31.06], [2.26, 3.26, 29.02], [-2.4, 8.98, 29.05], [-3.5, 9.73, 26.97], [-5.85, 9.02, 26.93], [2.01, 3.5, 25.11], [-2.37, 8.86, 24.95]], "largest_force_eV_per_A": 0.077}, "notes_on_the_results": {"warnings": ["The joined cell has rearranged, moving an atom of Ag in AgI by 2.7 Å, and another search could end elsewhere.", "Alone, the slab of AgI has rearranged, moving an atom of Ag by 1.5 Å. Its bare levels are that slab's, and the work is measured against it."]}, "run_times": ["structure search with the learned potential PET-MAD and D3 (120 atoms): 261 s on 16 vCPUs (AMD EPYC).", "r²SCAN+rVV10 potentials and edges of a bulk crystal in our DFT code, 2 runs (2 atoms): 4 to 6 s each on 16 vCPUs (AMD EPYC).", "HSE06 band edges of a bulk crystal in our DFT code, 2 runs (2 atoms): 6 to 8 s each on 16 vCPUs (AMD EPYC).", "r²SCAN+rVV10 relaxation of a slab in our DFT code, 3 runs (48 to 120 atoms): 68 to 654 s each on 16 vCPUs (AMD EPYC).", "r²SCAN+rVV10 single point of a slab in our DFT code, 3 runs (48 to 120 atoms): 37 to 169 s each on 16 vCPUs (AMD EPYC)."]}